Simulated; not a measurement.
{"formula": "LiRhP2O7", "space_group": "P2_1", "property": "effective masses", "method": {"name": "r²SCAN without spin–orbit coupling or phonons, as the bare bands' conductivity masses, averaged over each edge's carriers at 300 K", "program": "The DFT code and BoltzTraP2 26.3.1"}, "notes": ["A carrier's mass is the harmonic mean over directions.", "The distance to the next band is the least at one k-point, among the states within 0.1 eV of the edge.", "Coordinates of k are in the reciprocal axes of the conventional cell.", "The remaining notes are on the crystal's structure and ground state.", "In our tests on compounds of Rh, Ir, Pd, Pt or Au with oxygen or a halogen, the gap in r²SCAN was typically 30 to 50% narrower than HSE06's, which may itself be too wide."], "caution": "Some of these results are doubtful; see the notes after them.", "values": {"electron_mass_mₑ": 1.7, "electron_masses_by_direction_mₑ": {"along b": 1.3, "at 13° from c": 1.5, "at 13° from the normal to the bc plane": 3.0}, "electron_density_of_states_mass_mₑ": 2.6, "effective_density_of_conduction_states_at_300_K_per_cm3": 1e+20, "conduction_bottom_at": "near k = (0.27, 0, 0.23)", "distance_to_the_next_conduction_band_eV": 0.3, "hole_mass_mₑ": 9.2, "hole_masses_by_direction_mₑ": {"at 7° from the normal to the bc plane": 5.5, "along b": 9.8, "at 7° from c": 23}, "hole_density_of_states_mass_mₑ": 11, "effective_density_of_valence_states_at_300_K_per_cm3": 8.7e+20, "valence_top_at": "zone-boundary point k = (0.5, 0, −0.5)", "distance_to_the_next_valence_band_eV": 0.0}, "structure": {"cell": {"a": 4.786, "b": 8.089, "c": 6.989, "beta": 108.57}, "sites": [["Li", "2a", 0.18, 0, 0.1803], ["Rh", "2a", 0.2141, 0.6356, 0.2237], ["P", "2a", 0.2076, 0.9205, 0.5865], ["P", "2a", 0.4029, 0.3157, 0.024], ["O", "2a", 0.0692, 0.449, 0.3571], ["O", "2a", 0.1306, 0.8328, 0.384], ["O", "2a", 0.1965, 0.1678, 0.9823], ["O", "2a", 0.2423, 0.4811, 0.0033], ["O", "2a", 0.3807, 0.0786, 0.5851], ["O", "2a", 0.3894, 0.8219, 0.1011], ["O", "2a", 0.4106, 0.7897, 0.7448]], "relaxed_in": "r²SCAN", "starting_structure": "a guess, made by putting other elements into another crystal's structure, and relaxing or resizing it with learned potentials"}, "ground_state": {"method": "r²SCAN", "program": "dft", "energy_above_hull_meV_per_atom": 0, "magnetic_order": "none"}, "notes_on_the_results": {"notes": ["The gap of these bands, 1.94 eV, is well under HSE06's with spin–orbit coupling, 3.57, but HSE06 can overstate the gaps of such compounds, so either may be the nearer."], "on_the_method": {"known_error": "We have no test on bands as narrow as its holes', whose masses depend strongly on the functional, and whose real carriers often hop as small polarons."}}, "run_times": {"this_property": ["r²SCAN single point with band energies, 5 runs (22 atoms, 40 k-points): from 16 s (bands at 72 k-points) to 51 s (bands at 320 k-points) on 16 vCPUs (AMD EPYC), summing to 2.7 min.", "r²SCAN single point with band energies (22 atoms, 40 k-points, bands at 1 k-point): 11 s on 4 vCPUs (AMD EPYC).", "BoltzTraP2, band interpolation and Boltzmann transport (22 atoms, 6 bands, 571 irreducible k-points): 5 s on 4 vCPUs (Intel Xeon).", "Together these used 45 vCPU-minutes."]}}